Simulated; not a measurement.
{"material": "I-42d AgInSe₂(101) on C2/c Bi₂Se₃O₁₀(100)", "family": "junctions of semiconductors and insulators", "design": {"substrate": "Bi2Se3O10", "film": "AgInSe2", "fit": 1}, "method": "One abrupt interface between two stoichiometric slabs in vacuum, at 0 K, with the film strained to the substrate. Indices are on the axes of each space group's standard setting. Each crystal was relaxed beforehand in r²SCAN+rVV10 in VASP. The learned potential PET-MAD ranked its faces and endings, and with D3 chose the arrangement, and but for magnetic metals and some other magnets set the film's thinning and inner displacements and each slab's far face, which DFT holds as they are. r²SCAN+rVV10 in our DFT code (PAW, 480 eV, dipole correction) relaxed up to 6 Å on each side of the interface, and the same atoms of each slab alone, for up to three pairs of endings. The values are those of the pair with the highest work of separation less the cost of its two cuts, which is the potential's less what the bare slabs gain in DFT. Band edges are those of the unstrained bulk crystals in HSE06, plus any spin–orbit shift, lined up by the atoms' potentials in each slab's middle, and followed to the interface along any field there. The spin–orbit shifts of Bi₂Se₃O₁₀ are HSE06's own, on that build. They're how far the whole zone's edges move, against the mean potential, when the coupling is turned on. The spin–orbit shifts of AgInSe₂ are from r²SCAN in VASP. A bare slab's levels follow its field only until a band edge reaches the Fermi level, but the dipole follows it all the way, as the joined cell's levels do.", "check_against_measurements": {"summary": "The valence offsets were compared with published measurements on 103 pairs, whatever face was measured, and the conduction offsets on 40, many of them derived from measured gaps. They were 0.91 and 0.93 eV off (root mean square). Half of the valence offsets were within 0.38 eV, but 19 missed by over 1 eV, and the worst by 3.9 eV. Sorted afterwards, those with a face that is said to be made neutral by a partly filled plane, or with a warning of a field, did no better than predicting no change, and those with a gap of over 6 eV were about 1.2 eV off. The work and the dipole are unchecked. About a fifth of the library was added after this comparison: most of its magnets, ordered alloys and semimetals, every crystal of over 24 atoms, and those with Pr, Nd or a noble gas.", "properties": {"valence offset": {"bar": "missed, with a mean error in a change of 0.92 eV, against a bar of 0.35 and 1.76 for predicting no change", "least_change_taken_as_resolved": "0.95 eV"}, "conduction offset": {"bar": "missed, with a mean error in a change of 0.70 eV, against a bar of 0.35 and 1.42 for predicting no change", "least_change_taken_as_resolved": "0.95 eV"}}}, "known_limit": "Our DFT code often warns that a k-mesh, which is shifted off Γ, lacks the crystal's symmetry. For 107 bulk crystals with that warning, the HSE06 gaps were within 0.1 eV of VASP's. Its effect on the slabs is untested.", "warnings": ["Only those faces of Bi₂Se₃O₁₀ that have small cells were tried, so it may have one of lower energy.", "Nothing tests how far the two crystals would react in time, or whether this interface could be grown. Other faces, endings or oxygen contents can give very different values."], "caution": "Some of these results are doubtful; see the notes after them.", "substrate": {"formula": "Bi2Se3O10", "space_group": "C2/c", "lattice_lengths_A": [15.754, 7.417, 8.029], "face": "(100)", "cells_in_the_ending": 1, "outer_planes_before_relaxing": "O, SeO at 1.2 Å, O at 1.6 Å, O at 2.7 Å (the cut goes through a plane of Se₂O₄, and leaves it partly filled, with SeO₂)", "on_the_relaxed_bare_face": "each element's outermost atom lies at a depth of 0.0 Å for O, 0.7 Å for Se and 3.1 Å for Bi", "hse06_gap_eV": 4.45, "r2scan_rvv10_gap_without_spin_orbit_coupling_eV": 3.95, "spin_orbit_coupling_included": true, "bare_ionisation_energy_eV": 9.11, "bare_electron_affinity_eV": 4.66}, "film": {"formula": "AgInSe2", "space_group": "I-42d", "lattice_lengths_A": [6.128, 6.128, 11.779], "face": "(101)", "cells_in_the_ending": 1, "outer_planes_before_relaxing": "Se, In at 0.7 Å, Se at 1.3 Å, In at 2.0 Å", "on_the_relaxed_bare_face": "each element's outermost atom lies at a depth of 0.0 Å for Se, 1.3 Å for In and 3.1 Å for Ag", "note": "The lattice lengths are the unstrained crystal's, and the bare levels the strained film's.", "hse06_gap_eV": 0.88, "r2scan_rvv10_gap_without_spin_orbit_coupling_eV": 0.36, "spin_orbit_coupling_included": true, "bare_ionisation_energy_eV": 5.86, "bare_electron_affinity_eV": 4.98}, "fit": "3 cells of AgInSe₂(101) on 2 of Bi₂Se₃O₁₀(100), with [11-1] along [010], in 119.1 Å² and 300 atoms; the film is strained by +1.7% and −4.1% in the plane and +1.8% along its normal", "values": {"valence_offset_eV": 3.55, "conduction_offset_eV": -0.02, "work_of_separation_J_per_m2": 0.34, "shortest_distance_across_A": 2.29, "interface_dipole_eV": 0.4, "alignment": "between types I and II, as the two conduction edges are nearly level"}, "standard_errors": {}, "definitions": {"valence_offset_eV": "The film's valence edge less the substrate's.", "conduction_offset_eV": "The film's conduction edge less the substrate's.", "work_of_separation_J_per_m2": "The energy to part the interface into two relaxed slabs, with the film still strained.", "shortest_distance_across_A": "The shortest distance between an atom of the substrate and one of the film.", "interface_dipole_eV": "How far joining raises the film's levels against the substrate's, from where a common vacuum level puts them."}, "search": ["the learned potential PET-MAD, with D3's dispersion, relaxed 64 placings of 2 pairs of endings, and has a work of separation of 0.41 J/m² for this one", "Bi₂Se₃O₁₀ ends, before relaxing and in one cell of its face, in O, SeO at 1.2 Å, O at 1.6 Å, O at 2.7 Å (the cut goes through a plane of Se₂O₄, and leaves it partly filled, with SeO₂)", "AgInSe₂ ends, before relaxing and in one cell of its face, in Se, In at 0.7 Å, Se at 1.3 Å, In at 2.0 Å"], "other_endings": ["in the same DFT with AgInSe₂ ending in Ag, Se at 0.7 Å, Ag at 1.4 Å, Se at 2.1 Å, which ranks 0.08 J/m² behind: valence offset +3.08 eV, conduction offset −0.49 eV, dipole −0.21 eV and work of separation 0.27 J/m², with a bare ionisation energy of 5.73 eV for AgInSe₂ and Ag–O nearest across (its joined cell's furthest atom, of O, moved 2.29 Å; less sure, for a rearranged joined cell and a rearranged bare slab)"], "bonding": "shortest distance across 2.29 Å (In–O, the film's atom first); contacts within 1.17 times their covalent radii and 0.7 Å of both atoms' shortest: In–O 1.7 per nm² at 2.29–2.30 Å", "structure": {"cell_A": [[7.417, 0.0, 0.0], [0.0, 16.057, 0.0], [0.0, 0.0, 64.0]], "symbols": "O O Se O O Se Se O O Bi Bi O O O O O O O O Bi Bi O O Se Se O O O O Se Se O O O O Se Se O O Bi Bi O O O O O O O O Bi Bi O O Se Se O O O O Se Se O O O O Se Se O O Bi Bi O O O O O O O O Bi Bi O O Se Se O O Se O O O O Se O O Se Se O O Bi Bi O O O O O O O O Bi Bi O O Se Se O O O O Se Se O O O O Se Se O O Bi Bi O O O O O O O O Bi Bi O O Se Se O O O O Se Se O O O O Se Se O O Bi Bi O O O O O O O O Bi Bi O O Se Se O O Se O O Ag Se Ag Se In Se In Se Ag Se Ag Se In Se In Se Ag Se Ag Se In Se In Se Ag Se Ag Se In Se In Se Ag Se Ag Se In Se In Se Ag Se Ag Se In Se In Se Ag Se Ag Se In Se In Se Ag Se Ag Se In Se In Se Ag Se Ag Se In Se In Se Ag Se Ag Se In Se In Se Ag Se Ag Se In Se In Se Ag Se Ag Se In Se In Se Ag Se Ag Se In Se In Se Ag Se Ag Se In Se In Se Ag Se Ag Se In Se In Se", "substrate_atoms": 180, "positions_from_the_learned_potential_A": [[2.73, 4.58, 6.8], [4.83, 6.29, 7.32], [4.05, 4.92, 7.65], [5.05, 3.59, 7.87], [3.58, 4.99, 9.33], [0.42, 3.93, 9.21], [6.62, 7.86, 9.25], [0.79, 5.57, 9.47], [6.05, 1.4, 9.09], [2.53, 6.81, 10.15], [4.64, 2.9, 10.05], [1.56, 3.02, 10.09], [5.45, 7.11, 10.26], [0.48, 8.06, 10.46], [6.56, 3.88, 10.42], [2.88, 0.78, 11.72], [4.52, 4.75, 11.9], [2.05, 5.73, 11.94], [5.4, 1.63, 11.97], [0.95, 1.98, 12.04], [6.29, 6.1, 12.1], [2.7, 3.25, 12.72], [4.59, 7.27, 12.91], [3.15, 4.85, 12.96], [4.2, 0.91, 12.91], [0.09, 3.87, 13.38], [7.33, 7.89, 13.38], [1.73, 1.31, 14.49], [5.69, 5.33, 14.49], [0.84, 7.97, 14.75], [6.58, 3.96, 14.75], [5.69, 2.59, 15.01], [1.73, 6.6, 15.01], [7.33, 0.03, 16.12], [0.09, 4.04, 16.12], [4.26, 6.97, 16.54], [3.15, 2.96, 16.54], [4.65, 0.6, 16.59], [2.77, 4.62, 16.59], [6.34, 1.84, 17.4], [1.08, 5.86, 17.4], [5.46, 6.21, 17.5], [1.96, 2.2, 17.5], [4.43, 3.03, 17.75], [2.98, 7.05, 17.75], [6.69, 3.91, 19.01], [0.73, 7.92, 19.01], [5.66, 0.73, 19.27], [1.75, 4.74, 19.27], [4.79, 5.1, 19.36], [2.63, 1.08, 19.36], [6.48, 6.34, 20.17], [0.94, 2.32, 20.17], [6.86, 8.0, 20.23], [0.55, 3.98, 20.23], [3.8, 6.91, 20.64], [3.62, 2.9, 20.64], [5.43, 4.35, 21.76], [1.98, 0.34, 21.76], [4.54, 2.98, 22.02], [2.87, 7.0, 22.02], [1.98, 5.63, 22.27], [5.43, 1.61, 22.27], [3.62, 3.07, 23.39], [3.8, 7.08, 23.39], [0.52, 2.06, 23.83], [6.92, 6.03, 23.84], [0.97, 3.68, 23.98], [6.53, 7.68, 23.85], [2.71, 4.91, 24.65], [4.81, 0.86, 24.63], [1.65, 1.23, 24.86], [5.72, 5.29, 24.82], [0.8, 6.14, 25.05], [6.58, 2.21, 24.92], [3.22, 6.91, 26.36], [4.43, 3.16, 26.26], [1.99, 3.88, 26.61], [5.67, 7.89, 26.5], [1.23, 0.06, 26.61], [6.36, 4.1, 26.62], [2.87, 1.41, 27.36], [5.09, 5.58, 27.71], [3.18, 3.07, 27.52], [4.51, 7.16, 27.53], [0.03, 1.83, 27.56], [5.63, 3.03, 28.89], [6.8, 1.91, 29.1], [6.19, 0.44, 29.57], [0.62, 2.31, 30.09], [2.73, 12.61, 6.8], [4.83, 14.32, 7.32], [4.05, 12.95, 7.65], [5.05, 11.62, 7.87], [3.58, 13.02, 9.33], [0.42, 11.96, 9.21], [6.62, 15.88, 9.25], [0.79, 13.6, 9.47], [6.05, 9.43, 9.09], [2.53, 14.84, 10.15], [4.64, 10.93, 10.05], [1.56, 11.05, 10.09], [5.45, 15.14, 10.26], [0.48, 0.03, 10.46], [6.56, 11.91, 10.42], [2.88, 8.81, 11.72], [4.52, 12.78, 11.9], [2.05, 13.76, 11.94], [5.4, 9.66, 11.97], [0.95, 10.01, 12.04], [6.29, 14.13, 12.1], [2.7, 11.28, 12.72], [4.59, 15.3, 12.91], [3.15, 12.88, 12.96], [4.2, 8.94, 12.91], [0.09, 11.9, 13.38], [7.33, 15.91, 13.38], [1.73, 9.34, 14.49], [5.69, 13.36, 14.49], [0.84, 16.0, 14.75], [6.58, 11.99, 14.75], [5.69, 10.62, 15.01], [1.73, 14.63, 15.01], [7.33, 8.06, 16.12], [0.09, 12.07, 16.12], [4.26, 15.0, 16.54], [3.15, 10.99, 16.54], [4.65, 8.63, 16.59], [2.77, 12.65, 16.59], [6.34, 9.87, 17.4], [1.08, 13.89, 17.4], [5.46, 14.24, 17.5], [1.96, 10.23, 17.5], [4.43, 11.06, 17.75], [2.98, 15.08, 17.75], [6.69, 11.94, 19.01], [0.73, 15.95, 19.01], [5.66, 8.76, 19.27], [1.75, 12.77, 19.27], [4.79, 13.13, 19.36], [2.63, 9.11, 19.36], [6.48, 14.37, 20.17], [0.94, 10.35, 20.17], [6.86, 16.02, 20.23], [0.55, 12.01, 20.23], [3.8, 14.94, 20.64], [3.62, 10.93, 20.64], [5.43, 12.38, 21.76], [1.98, 8.37, 21.76], [4.54, 11.01, 22.02], [2.87, 15.03, 22.02], [1.98, 13.66, 22.27], [5.43, 9.64, 22.27], [3.62, 11.1, 23.39], [3.8, 15.11, 23.39], [0.57, 10.12, 23.77], [6.93, 14.11, 23.8], [0.98, 11.73, 24.04], [6.53, 15.76, 23.87], [2.76, 12.98, 24.63], [4.83, 8.89, 24.61], [1.69, 9.24, 24.76], [5.72, 13.35, 24.72], [0.81, 14.2, 25.02], [6.63, 10.2, 24.85], [3.2, 14.97, 26.27], [4.59, 11.11, 26.22], [2.19, 11.99, 26.62], [5.63, 15.9, 26.52], [1.23, 8.17, 26.56], [6.48, 12.14, 26.52], [2.97, 9.43, 27.24], [5.04, 13.55, 27.58], [3.34, 11.08, 27.48], [4.47, 15.12, 27.51], [0.31, 10.11, 27.36], [6.0, 11.31, 28.76], [7.16, 10.15, 28.96], [6.75, 8.64, 29.34], [0.97, 10.8, 29.87], [5.56, 11.9, 56.46], [0.26, 10.85, 57.2], [0.85, 12.89, 55.79], [3.58, 12.95, 55.39], [0.07, 9.77, 54.89], [2.5, 9.19, 54.04], [3.84, 11.32, 53.38], [3.82, 0.04, 52.77], [0.15, 12.91, 51.98], [2.65, 12.38, 51.33], [3.93, 14.57, 50.62], [1.45, 8.66, 49.9], [2.71, 10.83, 49.25], [2.68, 15.63, 48.56], [6.43, 12.42, 47.85], [1.49, 11.9, 47.22], [2.79, 14.05, 46.44], [0.33, 8.17, 45.79], [1.62, 10.36, 45.09], [1.61, 15.15, 44.37], [5.34, 11.97, 43.71], [0.37, 11.42, 43.02], [1.65, 13.56, 42.31], [4.12, 13.04, 41.68], [0.48, 9.84, 40.9], [2.97, 9.31, 40.26], [4.25, 11.5, 39.55], [6.72, 10.94, 38.83], [0.56, 13.11, 38.18], [3.01, 12.56, 37.48], [4.28, 14.7, 36.77], [1.81, 8.83, 36.15], [3.03, 11.03, 35.32], [3.17, 15.75, 34.66], [6.56, 12.79, 33.92], [1.72, 12.22, 33.42], [3.2, 14.2, 32.49], [0.43, 8.13, 32.26], [1.84, 10.21, 31.81], [1.97, 15.21, 30.48], [3.09, 1.19, 56.46], [5.21, 0.15, 57.2], [5.79, 2.18, 55.79], [1.11, 2.24, 55.39], [5.01, 15.12, 54.89], [0.02, 14.54, 54.04], [1.37, 0.61, 53.38], [1.35, 5.4, 52.77], [5.1, 2.21, 51.98], [0.17, 1.68, 51.33], [1.46, 3.87, 50.62], [6.39, 14.01, 49.9], [0.24, 0.12, 49.25], [0.21, 4.92, 48.56], [3.96, 1.71, 47.85], [6.43, 1.19, 47.22], [0.31, 3.35, 46.44], [5.28, 13.52, 45.79], [6.56, 15.71, 45.09], [6.55, 4.45, 44.37], [2.87, 1.26, 43.71], [5.32, 0.71, 43.02], [6.6, 2.86, 42.31], [1.65, 2.33, 41.68], [5.42, 15.19, 40.9], [0.49, 14.66, 40.26], [1.78, 0.8, 39.55], [4.24, 0.23, 38.83], [5.5, 2.4, 38.18], [0.53, 1.85, 37.48], [1.81, 4.0, 36.77], [6.75, 14.18, 36.15], [0.68, 0.29, 35.3], [0.57, 4.63, 34.65], [4.28, 2.02, 33.93], [6.8, 1.31, 33.23], [0.72, 3.33, 32.19], [5.53, 13.45, 31.63], [7.04, 15.52, 31.42], [6.87, 5.25, 31.03], [0.62, 6.54, 56.46], [2.74, 5.5, 57.2], [3.32, 7.53, 55.79], [6.05, 7.6, 55.39], [2.54, 4.41, 54.89], [4.97, 3.84, 54.04], [6.32, 5.97, 53.38], [6.3, 10.75, 52.77], [2.63, 7.56, 51.98], [5.12, 7.03, 51.33], [6.4, 9.22, 50.62], [3.92, 3.3, 49.9], [5.18, 5.48, 49.25], [5.16, 10.28, 48.56], [1.49, 7.07, 47.85], [3.96, 6.55, 47.22], [5.26, 8.7, 46.44], [2.81, 2.82, 45.79], [4.09, 5.01, 45.09], [4.08, 9.8, 44.37], [0.4, 6.62, 43.71], [2.85, 6.06, 43.02], [4.12, 8.21, 42.31], [6.59, 7.69, 41.68], [2.95, 4.49, 40.9], [5.44, 3.96, 40.26], [6.72, 6.15, 39.55], [1.77, 5.59, 38.83], [3.03, 7.76, 38.18], [5.48, 7.2, 37.48], [6.76, 9.35, 36.77], [4.28, 3.47, 36.15], [5.7, 5.63, 35.33], [5.53, 10.48, 34.8], [1.36, 7.02, 34.39], [4.01, 6.78, 33.71], [5.42, 8.82, 32.77], [3.23, 2.85, 31.67], [4.68, 4.87, 32.18], [4.09, 9.67, 30.81]], "relaxed_positions_A": [[2.73, 4.58, 6.8], [4.83, 6.29, 7.32], [4.05, 4.92, 7.65], [5.05, 3.59, 7.87], [3.58, 4.99, 9.33], [0.42, 3.93, 9.21], [6.62, 7.86, 9.25], [0.79, 5.57, 9.47], [6.05, 1.4, 9.09], [2.53, 6.81, 10.15], [4.64, 2.9, 10.05], [1.56, 3.02, 10.09], [5.45, 7.11, 10.26], [0.48, 8.06, 10.46], [6.56, 3.88, 10.42], [2.88, 0.78, 11.72], [4.52, 4.75, 11.9], [2.05, 5.73, 11.94], [5.4, 1.63, 11.97], [0.95, 1.98, 12.04], [6.29, 6.1, 12.1], [2.7, 3.25, 12.72], [4.59, 7.27, 12.91], [3.15, 4.85, 12.96], [4.2, 0.91, 12.91], [0.09, 3.87, 13.38], [7.33, 7.89, 13.38], [1.73, 1.31, 14.49], [5.69, 5.33, 14.49], [0.84, 7.97, 14.75], [6.58, 3.96, 14.75], [5.69, 2.59, 15.01], [1.73, 6.6, 15.01], [7.33, 0.03, 16.12], [0.09, 4.04, 16.12], [4.26, 6.97, 16.54], [3.15, 2.96, 16.54], [4.65, 0.6, 16.59], [2.77, 4.62, 16.59], [6.34, 1.84, 17.4], [1.08, 5.86, 17.4], [5.46, 6.21, 17.5], [1.96, 2.2, 17.5], [4.43, 3.03, 17.75], [2.98, 7.05, 17.75], [6.69, 3.91, 19.01], [0.73, 7.92, 19.01], [5.66, 0.73, 19.27], [1.75, 4.74, 19.27], [4.79, 5.1, 19.36], [2.63, 1.08, 19.36], [6.48, 6.34, 20.17], [0.94, 2.32, 20.17], [6.86, 8.0, 20.23], [0.55, 3.98, 20.23], [3.8, 6.91, 20.64], [3.62, 2.9, 20.64], [5.43, 4.35, 21.76], [1.98, 0.34, 21.76], [4.54, 2.98, 22.02], [2.87, 7.0, 22.02], [1.98, 5.63, 22.27], [5.43, 1.61, 22.27], [3.62, 3.07, 23.39], [3.8, 7.08, 23.39], [0.54, 2.05, 23.9], [6.94, 6.04, 23.88], [0.99, 3.67, 24.05], [6.52, 7.69, 23.83], [2.72, 4.9, 24.74], [4.82, 0.83, 24.69], [1.61, 1.21, 24.96], [5.72, 5.32, 24.84], [0.81, 6.16, 25.08], [6.55, 2.24, 24.91], [3.27, 6.94, 26.36], [4.41, 3.21, 26.26], [2.0, 3.91, 26.69], [5.71, 7.9, 26.5], [1.28, 0.05, 26.79], [6.38, 4.08, 26.66], [2.94, 1.42, 27.37], [5.13, 5.59, 27.72], [3.21, 3.09, 27.57], [4.56, 7.17, 27.55], [0.09, 1.85, 27.51], [5.67, 3.04, 28.77], [6.84, 1.91, 29.06], [6.17, 0.45, 29.47], [0.65, 2.28, 30.04], [2.73, 12.61, 6.8], [4.83, 14.32, 7.32], [4.05, 12.95, 7.65], [5.05, 11.62, 7.87], [3.58, 13.02, 9.33], [0.42, 11.96, 9.21], [6.62, 15.88, 9.25], [0.79, 13.6, 9.47], [6.05, 9.43, 9.09], [2.53, 14.84, 10.15], [4.64, 10.93, 10.05], [1.56, 11.05, 10.09], [5.45, 15.14, 10.26], [0.48, 0.03, 10.46], [6.56, 11.91, 10.42], [2.88, 8.81, 11.72], [4.52, 12.78, 11.9], [2.05, 13.76, 11.94], [5.4, 9.66, 11.97], [0.95, 10.01, 12.04], [6.29, 14.13, 12.1], [2.7, 11.28, 12.72], [4.59, 15.3, 12.91], [3.15, 12.88, 12.96], [4.2, 8.94, 12.91], [0.09, 11.9, 13.38], [7.33, 15.91, 13.38], [1.73, 9.34, 14.49], [5.69, 13.36, 14.49], [0.84, 16.0, 14.75], [6.58, 11.99, 14.75], [5.69, 10.62, 15.01], [1.73, 14.63, 15.01], [7.33, 8.06, 16.12], [0.09, 12.07, 16.12], [4.26, 15.0, 16.54], [3.15, 10.99, 16.54], [4.65, 8.63, 16.59], [2.77, 12.65, 16.59], [6.34, 9.87, 17.4], [1.08, 13.89, 17.4], [5.46, 14.24, 17.5], [1.96, 10.23, 17.5], [4.43, 11.06, 17.75], [2.98, 15.08, 17.75], [6.69, 11.94, 19.01], [0.73, 15.95, 19.01], [5.66, 8.76, 19.27], [1.75, 12.77, 19.27], [4.79, 13.13, 19.36], [2.63, 9.11, 19.36], [6.48, 14.37, 20.17], [0.94, 10.35, 20.17], [6.86, 16.02, 20.23], [0.55, 12.01, 20.23], [3.8, 14.94, 20.64], [3.62, 10.93, 20.64], [5.43, 12.38, 21.76], [1.98, 8.37, 21.76], [4.54, 11.01, 22.02], [2.87, 15.03, 22.02], [1.98, 13.66, 22.27], [5.43, 9.64, 22.27], [3.62, 11.1, 23.39], [3.8, 15.11, 23.39], [0.57, 10.12, 23.8], [6.95, 14.12, 23.83], [1.0, 11.73, 24.08], [6.52, 15.77, 23.85], [2.77, 12.99, 24.7], [4.83, 8.87, 24.65], [1.65, 9.21, 24.79], [5.72, 13.39, 24.73], [0.82, 14.21, 25.06], [6.6, 10.23, 24.84], [3.27, 14.99, 26.29], [4.58, 11.17, 26.22], [2.21, 12.03, 26.67], [5.68, 15.93, 26.55], [1.26, 8.2, 26.64], [6.51, 12.15, 26.55], [3.02, 9.46, 27.23], [5.11, 13.57, 27.62], [3.38, 11.11, 27.51], [4.52, 15.14, 27.55], [0.36, 10.15, 27.32], [6.0, 11.29, 28.68], [7.17, 10.15, 28.93], [6.75, 8.62, 29.2], [0.95, 10.8, 29.84], [5.57, 11.88, 56.34], [0.27, 10.84, 57.08], [0.85, 12.87, 55.67], [3.58, 12.93, 55.27], [0.07, 9.75, 54.77], [2.5, 9.18, 53.92], [3.85, 11.3, 53.26], [3.83, 0.03, 52.65], [0.16, 12.9, 51.86], [2.65, 12.37, 51.21], [3.93, 14.56, 50.5], [1.45, 8.64, 49.78], [2.71, 10.81, 49.13], [2.69, 15.61, 48.44], [6.44, 12.4, 47.73], [1.49, 11.88, 47.1], [2.79, 14.04, 46.32], [0.34, 8.15, 45.68], [1.62, 10.34, 44.97], [1.61, 15.13, 44.25], [5.34, 11.95, 43.59], [0.38, 11.4, 42.9], [1.65, 13.54, 42.19], [4.12, 13.02, 41.57], [0.48, 9.82, 40.79], [2.97, 9.29, 40.14], [4.26, 11.48, 39.43], [6.72, 10.92, 38.71], [0.56, 13.09, 38.06], [3.01, 12.54, 37.37], [4.29, 14.68, 36.66], [1.81, 8.81, 36.03], [3.03, 11.02, 35.2], [3.21, 15.77, 34.49], [6.52, 12.8, 33.75], [1.72, 12.32, 33.33], [3.21, 14.24, 32.34], [0.48, 8.15, 32.06], [1.89, 10.24, 31.85], [1.86, 14.98, 30.16], [3.09, 1.18, 56.34], [5.21, 0.13, 57.08], [5.79, 2.17, 55.67], [1.11, 2.23, 55.27], [5.02, 15.1, 54.77], [0.03, 14.53, 53.92], [1.38, 0.6, 53.26], [1.35, 5.38, 52.65], [5.1, 2.19, 51.86], [0.18, 1.66, 51.21], [1.46, 3.85, 50.5], [6.4, 13.99, 49.78], [0.24, 0.11, 49.13], [0.22, 4.91, 48.44], [3.97, 1.7, 47.73], [6.43, 1.18, 47.1], [0.32, 3.33, 46.32], [5.28, 13.51, 45.68], [6.57, 15.7, 44.97], [6.56, 4.43, 44.25], [2.87, 1.25, 43.59], [5.32, 0.7, 42.9], [6.6, 2.84, 42.19], [1.65, 2.32, 41.57], [5.42, 15.18, 40.79], [0.5, 14.65, 40.14], [1.78, 0.78, 39.43], [4.25, 0.22, 38.71], [5.51, 2.39, 38.06], [0.54, 1.84, 37.37], [1.82, 3.98, 36.66], [6.76, 14.16, 36.03], [0.73, 0.25, 35.26], [0.51, 4.66, 34.58], [4.39, 2.02, 33.81], [6.9, 1.27, 33.13], [0.81, 3.38, 32.24], [5.5, 13.45, 31.43], [7.05, 15.49, 31.34], [6.93, 5.18, 30.92], [0.62, 6.53, 56.34], [2.74, 5.48, 57.08], [3.32, 7.52, 55.67], [6.06, 7.58, 55.27], [2.54, 4.4, 54.77], [4.97, 3.82, 53.92], [6.32, 5.95, 53.26], [6.3, 10.73, 52.65], [2.63, 7.54, 51.86], [5.12, 7.01, 51.21], [6.41, 9.2, 50.5], [3.92, 3.29, 49.78], [5.18, 5.46, 49.13], [5.16, 10.26, 48.44], [1.49, 7.05, 47.73], [3.96, 6.53, 47.1], [5.26, 8.68, 46.32], [2.81, 2.8, 45.68], [4.09, 4.99, 44.97], [4.09, 9.78, 44.25], [0.4, 6.6, 43.59], [2.85, 6.05, 42.9], [4.13, 8.19, 42.19], [6.6, 7.67, 41.57], [2.95, 4.47, 40.79], [5.44, 3.94, 40.14], [6.73, 6.13, 39.43], [1.77, 5.57, 38.71], [3.03, 7.74, 38.06], [5.48, 7.19, 37.37], [6.76, 9.33, 36.66], [4.28, 3.46, 36.03], [5.6, 5.67, 35.19], [5.54, 10.49, 34.67], [1.3, 7.04, 34.23], [3.97, 6.81, 33.5], [5.48, 8.81, 32.68], [3.27, 2.86, 31.56], [4.75, 4.84, 32.12], [4.1, 9.73, 30.73]], "largest_force_eV_per_A": 0.057}, "notes_on_the_results": {"warnings": ["Bi₂Se₃O₁₀'s bare levels, and so the dipole, are those of its partly filled plane, and may be far from a real surface's. So may the line-up, where the crystals hardly bond.", "The joined cell has rearranged, moving an atom of O in Bi₂Se₃O₁₀ by 1.4 Å, and another search could end elsewhere.", "Alone, the slab of Bi₂Se₃O₁₀ has rearranged, moving an atom of O by 1.4 Å, much as in the joined cell. Its bare levels are that slab's, and the work is measured against it.", "The comparison with measurements had no search of the whole zone, and took every spin–orbit shift from r²SCAN, so it doesn't test how the edges of Bi₂Se₃O₁₀ are found here."]}, "run_times": ["structure search with the learned potential PET-MAD and D3 (300 atoms): 2,150 s on 16 vCPUs (AMD EPYC).", "r²SCAN+rVV10 potentials and edges of a bulk crystal in our DFT code, 2 runs (8 to 30 atoms): 7 to 12 s each on 16 vCPUs (AMD EPYC).", "HSE06 band edges of a bulk crystal in our DFT code (30 atoms): 10 s on 60 vCPUs (AMD EPYC).", "HSE06 band edges of a bulk crystal in our DFT code (8 atoms): 14 s on 16 vCPUs (AMD EPYC).", "r²SCAN+rVV10 relaxation of a slab in our DFT code, 5 runs (120 to 300 atoms): 272 to 4,333 s each on 16 vCPUs (AMD EPYC, Intel Xeon).", "r²SCAN+rVV10 single point of a slab in our DFT code, 2 runs (300 atoms): 388 to 433 s each on 60 vCPUs (Intel Xeon).", "r²SCAN+rVV10 single point of a slab in our DFT code, 3 runs (120 to 180 atoms): 279 to 394 s each on 16 vCPUs (Intel Xeon).", "HSE06 band edges of Bi₂Se₃O₁₀, at listed points and over the zone, in our DFT code (30 atoms): 31 s on 16 vCPUs (Intel Xeon).", "HSE06 band edges of Bi₂Se₃O₁₀ over the zone, without and with spin–orbit coupling, each started from r²SCAN, in our DFT code (30 atoms): 659 s on 16 vCPUs (Intel Xeon).", "HSE06 band edges of AgInSe₂, at listed points and over the zone, in our DFT code (8 atoms): 24 s on 16 vCPUs (AMD EPYC)."]}